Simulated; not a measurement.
{"formula": "Mg3Au5", "space_group": "P4/mmm", "property": "Bader charges", "method": {"name": "r²SCAN, with Bader's analysis of the density", "program": "our DFT code", "known_error": "In our tests on over 100 crystals, our DFT code's and VASP's mean charges of an element differed by 0.01 e in the median, and by about 0.3 e at most, in perchlorates, where our DFT code's match a calculation with all the electrons."}, "notes": ["Sites are numbered by element in the order of the structure's list, and are given only where an element's atoms differ by 0.05 e or more.", "A Bader charge is not an oxidation state: in a salt it's usually smaller, and in an alloy it also counts how the atoms share the space.", "Our own script averages the atoms' charges, and gives any maximum of the density on a bond between two like atoms of a non-metal or metalloid to those atoms.", "Electrons between the atoms, as in an electride, count as an atom's unless the density has a maximum there.", "The values leave out spin–orbit coupling."], "caution": "The crystal's structure or ground state is in some doubt; see the notes after the results.", "structure": {"cell": {"a": 3.413, "c": 12.023}, "sites": [["Mg", "1a", 0, 0, 0], ["Mg", "2h", 0.5, 0.5, 0.3692], ["Au", "1b", 0, 0, 0.5], ["Au", "2g", 0, 0, 0.2557], ["Au", "2h", 0.5, 0.5, 0.1195]], "relaxed_in": "r²SCAN", "starting_structure": "a guess, made by putting other elements into another crystal's structure, and relaxing or resizing it with learned potentials"}, "values": {"mean_charges_e": {"Mg": 1.63, "Au": -0.98}, "charges_of_unlike_sites_e": {"Au1": -1.47, "Au2": -0.88, "Au3": -0.84}, "mean_basin_volumes_Å3": {"Mg": 5.6, "Au": 24.7}}, "ground_state": {"method": "r²SCAN", "program": "our DFT code", "energy_above_hull_meV_per_atom": 3, "magnetic_order": "none"}, "notes_on_the_results": {"notes": ["The remaining notes are on the crystal's structure and ground state.", "Learned potentials relaxed some other structures of this formula and put them higher, and DFT didn't calculate them, so one may still be lower."]}, "run_times": {"this_property": ["Our DFT code, r²SCAN single point with Bader charges (8 atoms, 600 k-points): 19 s on 4 vCPUs (AMD EPYC)."]}}